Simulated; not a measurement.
{"formula": "Sc2(CO3)3", "space_group": "I2_13", "property": "effective masses", "method": {"name": "r²SCAN without spin–orbit coupling or phonons, as the bare bands' conductivity masses, averaged over each edge's carriers at 300 K", "program": "The DFT code and BoltzTraP2 26.3.1"}, "notes": ["The distance to the next band is the least at one k-point, among the states within 0.1 eV of the edge.", "Coordinates of k are in the reciprocal axes of the conventional cell.", "The remaining notes are on the crystal's structure and ground state.", "The gap in r²SCAN is typically 20 to 30% too narrow, by our tests."], "caution": "Some of these results are doubtful; see the notes after them.", "structure": {"cell": {"a": 8.806}, "sites": [["Sc", "8a", 0.0421, 0.0421, 0.0421], ["C", "12b", 0.3556, 0, 0.25], ["O", "12b", 0.498, 0, 0.25], ["O", "24c", 0.0173, 0.1249, 0.2824]], "relaxed_in": "r²SCAN", "starting_structure": "a guess, made by putting other elements into another crystal's structure, and relaxing or resizing it with learned potentials"}, "values": {"electron_mass_mₑ": 12, "electron_density_of_states_mass_mₑ": 19, "effective_density_of_conduction_states_at_300_K_per_cm3": 2.2e+21, "conduction_bottom_at": "near k = (0.62, 0, 0)", "distance_to_the_next_conduction_band_eV": 0.0, "hole_mass_mₑ": 23, "hole_density_of_states_mass_mₑ": 26, "effective_density_of_valence_states_at_300_K_per_cm3": 3.2e+21, "valence_top_at": "near k = (0.62, 0, 0)", "distance_to_the_next_valence_band_eV": 0.0}, "ground_state": {"method": "r²SCAN", "program": "dft", "energy_above_hull_meV_per_atom": 0, "magnetic_order": "none"}, "notes_on_the_results": {"on_the_method": {"known_error": "We have no test on bands as narrow as its electrons' and holes', whose masses depend strongly on the functional, and whose real carriers often hop as small polarons."}}, "run_times": {"this_property": ["r²SCAN single point with band energies, 2 runs (28 atoms, 3×3×3 k-mesh): 10 s (bands at 2 k-points) and 26 s (bands at 18 k-points) on 4 vCPUs (AMD EPYC).", "r²SCAN single point with band energies, 4 runs (28 atoms, 3×3×3 k-mesh): from 8 s (bands at 23 k-points) to 51 s (bands at 320 k-points) on 16 vCPUs (AMD EPYC), summing to 2.2 min.", "BoltzTraP2, band interpolation and Boltzmann transport (28 atoms, 20 bands, 121 irreducible k-points): 6 s on 4 vCPUs (AMD EPYC).", "Together these used 38 vCPU-minutes."]}}